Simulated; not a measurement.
{"formula": "Hf2Ni5Ir", "space_group": "Pbam", "property": "orbital make-up of the electronic states", "method": {"name": "r²SCAN, with Löwdin's projections of the states", "program": "our DFT code", "known_error": "In our tests on 61 crystals, our DFT code and VASP agreed within 0.05 eV on a centre and 1 point on a share nine times in ten, but another choice of orbitals often changes a share by 10 to 60% of itself, and typically moves a centre by 0.1 eV, or by 0.3 for an early metal's d and 0.7 for a metal's p."}, "notes": ["Our DFT code projects the states on free atoms' orbitals, made orthogonal by Löwdin's method, and our own script averages over energy, so counts and shares are approximate.", "A shell's centre is the mean energy of the middle 80% of its filled states, over all its element's atoms, and its marks are the means around their 10% and 90% points. Its count includes its share of the bonds, so a formally empty shell has one too.", "Energies are from the Fermi level, and states are counted down to −12 eV, or −17 for Hf 5d. A shell may have gaps between its marks, so its centre is a mean and needn't be a level. Weight in a distant band can pull a mark far out, and the centre too.", "Densities of states are of both spins, and are converged to about 5%, except beside narrow peaks and in dips. Those at the Fermi level are averaged over about 0.1 eV, so beside a steep edge they take in its tail.", "The rest of the states lies in shells that aren't named, such as most elements' outer s, or in no orbital, as between the atoms. Most metals' empty p shells aren't projected on, so their neighbours' counts and shares take in part of that weight.", "These states are calculated without spin–orbit coupling, which would split Hf 5d and Ir 5d."], "caution": "The crystal's structure or ground state is in some doubt; see the notes after the results.", "values": {"filled_shells": {"Hf 5d": {"electrons_per_atom": 3.2, "centre_eV": -3.2, "lower_mark_eV": -5.2, "upper_mark_eV": -1.0}, "Ni 3d": {"electrons_per_atom": 8.8, "centre_eV": -1.88, "lower_mark_eV": -3.5, "upper_mark_eV": -0.7}, "Ir 5d": {"electrons_per_atom": 8.1, "centre_eV": -3.15, "lower_mark_eV": -5.0, "upper_mark_eV": -0.8}}, "states_at_the_fermi_level_per_eV_per_atom": 0.53, "mean_states_per_eV_per_atom_in_ranges_from_the_fermi_level": {"−1.5 to 0 eV": 1.66, "−0.3 to 0 eV": 0.89, "0 to 0.3 eV": 0.29, "0 to 1.5 eV": 0.38}, "shares_at_the_fermi_level_percent": {"Ni 3d": 71, "Ir 5d": 15, "Hf 5d": 6, "the rest": 8}, "states_at_the_fermi_level_per_eV_per_atom_of_its_element": {"Hf 5d": 0.12, "Ni 3d": 0.61, "Ir 5d": 0.63}}, "structure": {"cell": {"a": 5.297, "b": 10.582, "c": 3.746}, "sites": [["Hf", "4g", 0.2542, 0.373, 0], ["Ni", "2b", 0, 0, 0.5], ["Ni", "4g", 0.2475, 0.1269, 0], ["Ni", "4h", 0.0001, 0.7514, 0.5], ["Ir", "2d", 0, 0.5, 0.5]], "relaxed_in": "r²SCAN", "starting_structure": "a guess, made by putting other elements into another crystal's structure, and relaxing or resizing it with learned potentials"}, "ground_state": {"method": "r²SCAN", "program": "our DFT code", "energy_above_hull_meV_per_atom": 9, "magnetic_order": "ferromagnetic", "kind_of_order_is_decided_in_this_method": false}, "notes_on_the_results": {"notes": ["Within 1.5 eV of the Fermi level the density of states, per eV and atom and averaged over about 0.1 eV, is highest (2.83) at −1.30 eV. Within 1.5 eV of the Fermi level it is lowest (0.035) at +0.60 eV.", "The remaining notes are on the crystal's structure and ground state.", "The magnetic order is undecided, since no order with opposed spins was tried. DFT often gives a metal weak moments that the real one lacks, so this one's may not be real."]}, "run_times": {"this_property": ["Our DFT code, r²SCAN single point with density of states (16 atoms, 280 k-points, 1,638-point k-mesh for the density of states, spin-polarised): 2.5 min on 16 vCPUs (AMD EPYC)."]}}